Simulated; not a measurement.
{"material": "F-43m AlP(110) on Pnma Ca₃SiO(100)", "family": "junctions of semiconductors and insulators", "design": {"substrate": "Ca3SiO", "film": "AlP", "fit": 1}, "method": "One abrupt interface between two stoichiometric slabs in vacuum, at 0 K, with the film strained to the substrate. Indices are on the axes of each space group's standard setting. Each crystal was relaxed beforehand in r²SCAN+rVV10 in VASP. The learned potential PET-MAD ranked its faces and endings, and with D3 chose the arrangement, and but for magnetic metals and some other magnets set the film's thinning and inner displacements and each slab's far face, which DFT holds as they are. r²SCAN+rVV10 in our DFT code (PAW, 480 eV, dipole correction) relaxed up to 6 Å on each side of the interface, and the same atoms of each slab alone, for up to three pairs of endings. The values are those of the pair with the highest work of separation less the cost of its two cuts, which is the potential's less what the bare slabs gain in DFT. Band edges are those of the unstrained bulk crystals in HSE06, plus any spin–orbit shift from r²SCAN in VASP, lined up by the atoms' potentials in each slab's middle, and followed to the interface along any field there.", "check_against_measurements": {"summary": "The valence offsets were compared with published measurements on 103 pairs, whatever face was measured, and the conduction offsets on 40, many of them derived from measured gaps. They were 0.91 and 0.93 eV off (root mean square). Half of the valence offsets were within 0.38 eV, but 19 missed by over 1 eV, and the worst by 3.9 eV. Sorted afterwards, those with a face that is said to be made neutral by a partly filled plane, or with a warning of a field, did no better than predicting no change, and those with a gap of over 6 eV were about 1.2 eV off. The work and the dipole are unchecked. About a fifth of the library was added after this comparison: most of its magnets, ordered alloys and semimetals, every crystal of over 24 atoms, and those with Pr, Nd or a noble gas.", "properties": {"valence offset": {"bar": "missed, with a mean error in a change of 0.92 eV, against a bar of 0.35 and 1.76 for predicting no change", "least_change_taken_as_resolved": "0.95 eV"}, "conduction offset": {"bar": "missed, with a mean error in a change of 0.70 eV, against a bar of 0.35 and 1.42 for predicting no change", "least_change_taken_as_resolved": "0.95 eV"}}}, "known_limit": "Our DFT code often warns that a k-mesh, which is shifted off Γ, lacks the crystal's symmetry. For 107 bulk crystals with that warning, the HSE06 gaps were within 0.1 eV of VASP's. Its effect on the slabs is untested.", "warnings": ["Nothing tests how far the two crystals would react in time, or whether this interface could be grown. Other faces, endings or oxygen contents can give very different values."], "caution": "Some of these results are doubtful; see the notes after them.", "substrate": {"formula": "Ca3SiO", "space_group": "Pnma", "lattice_lengths_A": [6.632, 9.374, 6.652], "face": "(100)", "cells_in_the_ending": 1, "outer_planes_before_relaxing": "Ca₂, Ca₂Si₂O₂ at 1.7 Å (the cut goes through a plane of Ca₄, and leaves it partly filled, with Ca₂)", "on_the_relaxed_bare_face": "each element's outermost atom lies at a depth of 0.0 Å for Ca, 1.2 Å for O and 1.4 Å for Si", "hse06_gap_eV": 0.55, "r2scan_rvv10_gap_without_spin_orbit_coupling_eV": 0.27, "spin_orbit_coupling_included": false, "bare_ionisation_energy_eV": 1.88, "bare_electron_affinity_eV": 1.33}, "film": {"formula": "AlP", "space_group": "F-43m", "lattice_lengths_A": [5.464, 5.464, 5.464], "face": "(110)", "cells_in_the_ending": 1, "outer_planes_before_relaxing": "AlP, AlP at 1.9 Å", "on_the_relaxed_bare_face": "each element's outermost atom lies at a depth of 0.0 Å for P and 0.6 Å for Al", "note": "The lattice lengths are the unstrained crystal's, and the bare levels the strained film's.", "hse06_gap_eV": 2.27, "r2scan_rvv10_gap_without_spin_orbit_coupling_eV": 1.86, "spin_orbit_coupling_included": false, "bare_ionisation_energy_eV": 6.24, "bare_electron_affinity_eV": 3.98}, "fit": "3 cells of AlP(110) on 1 of Ca₃SiO(100), with [1-1-2] along [001], in 62.4 Å² and 130 atoms; the film is strained by −0.6% and −0.9% in the plane and +0.5% along its normal", "values": {"valence_offset_eV": -1.79, "conduction_offset_eV": -0.08, "work_of_separation_J_per_m2": 1.11, "shortest_distance_across_A": 2.33, "interface_dipole_eV": 2.58, "alignment": "between types I and II, as the two conduction edges are nearly level"}, "standard_errors": {}, "definitions": {"valence_offset_eV": "The film's valence edge less the substrate's.", "conduction_offset_eV": "The film's conduction edge less the substrate's.", "work_of_separation_J_per_m2": "The energy to part the interface into two relaxed slabs, with the film still strained.", "shortest_distance_across_A": "The shortest distance between an atom of the substrate and one of the film.", "interface_dipole_eV": "How far joining raises the film's levels against the substrate's, from where a common vacuum level puts them."}, "search": ["the learned potential PET-MAD, with D3's dispersion, relaxed 64 placings of 3 pairs of endings, and has a work of separation of 1.22 J/m² for this one", "Ca₃SiO ends, before relaxing and in one cell of its face, in Ca₂, Ca₂Si₂O₂ at 1.7 Å (the cut goes through a plane of Ca₄, and leaves it partly filled, with Ca₂)", "AlP ends, before relaxing and in one cell of its face, in AlP, AlP at 1.9 Å"], "other_endings": ["in the same DFT with Ca₃SiO ending in Ca₂, Ca₂Si₂O₂ at 1.6 Å (the cut goes through a plane of Ca₄, and leaves it partly filled, with Ca₂), which ranks 0.17 J/m² behind: valence offset −2.11 eV, conduction offset −0.40 eV, dipole +2.20 eV and work of separation 0.91 J/m², with a bare ionisation energy of 1.94 eV for Ca₃SiO and Al–Si nearest across (its joined cell's furthest atom, of Al, moved 0.96 Å; less sure, for charge in r²SCAN's own bands)", "in the same DFT with Ca₃SiO ending in another arrangement of the same planes, which ranks 0.22 J/m² behind: valence offset −2.00 eV, conduction offset −0.29 eV, dipole +2.29 eV and work of separation 0.89 J/m², with a bare ionisation energy of 1.95 eV for Ca₃SiO and Al–Si nearest across (its joined cell's furthest atom, of Al, moved 1.15 Å; less sure, for charge in r²SCAN's own bands)"], "bonding": "shortest distance across 2.33 Å (Al–Si, the film's atom first); contacts within 1.17 times their covalent radii and 0.7 Å of both atoms' shortest: Al–Si 3.2 per nm² at 2.33–2.63 Å, P–Ca 9.6 per nm² at 2.78–3.22 Å, Al–Ca 6.4 per nm² at 3.14–3.29 Å", "structure": {"cell_A": [[6.652, 0.0, 0.0], [0.0, 9.374, 0.0], [0.0, 0.0, 56.0]], "symbols": "Ca Ca Si Ca O O Ca Si Ca Ca Ca Ca Si Ca O O Ca Si Ca Ca Ca Ca Si Ca O O Ca Si Ca Ca Ca Ca Si Ca O O Ca Si Ca Ca Ca Ca Si Ca O O Ca Si Ca Ca Ca Ca Si Ca O O Ca Si Ca Ca Ca Ca Si Ca O O Ca Si Ca Ca Al P Al P Al P Al P Al P Al P Al P Al P Al P Al P Al P Al P Al P Al P Al P Al P Al P Al P Al P Al P Al P Al P Al P Al P Al P Al P Al P Al P Al P Al P", "substrate_atoms": 70, "positions_from_the_learned_potential_A": [[0.98, 4.7, 7.36], [5.63, 0.01, 7.37], [6.6, 7.0, 8.78], [3.2, 2.33, 8.53], [3.0, 4.68, 8.52], [3.62, 9.36, 8.54], [3.45, 7.0, 8.53], [0.02, 2.32, 8.79], [1.6, 9.25, 10.04], [1.73, 4.81, 10.4], [4.89, 0.12, 10.43], [5.02, 4.56, 10.1], [3.32, 7.05, 11.9], [0.2, 2.34, 11.92], [6.64, 4.68, 11.94], [0.02, 9.37, 11.93], [6.45, 7.03, 11.92], [3.34, 2.37, 11.93], [1.71, 9.22, 13.51], [1.71, 4.84, 13.51], [5.03, 0.16, 13.6], [5.03, 4.53, 13.6], [0.0, 7.03, 15.2], [3.11, 2.34, 15.21], [3.33, 4.69, 15.21], [3.33, 0.0, 15.21], [3.54, 7.03, 15.21], [6.65, 2.34, 15.23], [1.62, 9.22, 16.83], [1.62, 4.84, 16.83], [4.95, 0.16, 16.91], [4.95, 4.53, 16.91], [3.32, 7.03, 18.51], [0.22, 2.34, 18.52], [0.0, 4.69, 18.53], [0.0, 0.0, 18.53], [6.43, 7.03, 18.53], [3.33, 2.34, 18.54], [1.71, 9.22, 20.14], [1.71, 4.84, 20.14], [5.03, 0.16, 20.23], [5.03, 4.53, 20.23], [0.0, 7.03, 21.83], [3.11, 2.34, 21.84], [3.33, 4.69, 21.84], [3.33, 0.0, 21.84], [3.54, 7.03, 21.85], [6.65, 2.34, 21.86], [1.62, 9.22, 23.46], [1.62, 4.84, 23.46], [4.95, 0.16, 23.55], [4.95, 4.53, 23.55], [3.28, 7.0, 25.03], [0.21, 2.35, 25.23], [0.01, 4.7, 25.1], [6.65, 0.01, 25.17], [6.44, 7.06, 25.11], [3.36, 2.32, 25.11], [1.82, 9.14, 26.62], [1.66, 4.85, 26.94], [5.13, 0.05, 27.17], [4.97, 4.74, 26.67], [6.51, 6.99, 28.18], [3.27, 2.35, 28.23], [3.52, 4.68, 28.3], [3.16, 9.32, 28.38], [3.35, 6.99, 28.77], [0.21, 2.54, 28.42], [1.43, 0.17, 29.84], [5.08, 4.41, 29.89], [4.9, 3.62, 48.02], [0.27, 2.7, 48.64], [1.24, 3.38, 46.6], [3.47, 2.61, 46.5], [4.58, 3.39, 44.56], [0.16, 2.63, 44.6], [1.25, 3.38, 42.64], [3.47, 2.61, 42.64], [4.57, 3.38, 40.7], [0.14, 2.61, 40.7], [1.25, 3.38, 38.76], [3.47, 2.61, 38.76], [4.57, 3.38, 36.82], [0.14, 2.61, 36.82], [1.21, 3.39, 34.86], [3.45, 2.62, 34.88], [4.55, 3.46, 33.0], [0.13, 2.7, 32.85], [1.2, 3.41, 30.75], [3.37, 2.57, 31.08], [2.69, 6.75, 48.02], [4.7, 5.83, 48.64], [5.68, 6.51, 46.6], [1.25, 5.74, 46.5], [2.37, 6.52, 44.56], [4.6, 5.75, 44.6], [5.68, 6.51, 42.64], [1.25, 5.73, 42.64], [2.35, 6.51, 40.7], [4.58, 5.73, 40.7], [5.68, 6.51, 38.76], [1.25, 5.73, 38.76], [2.35, 6.51, 36.82], [4.58, 5.73, 36.82], [5.7, 6.47, 34.83], [1.29, 5.72, 34.89], [2.48, 6.37, 32.97], [4.76, 5.8, 32.72], [6.26, 6.94, 30.73], [1.59, 5.77, 30.94], [0.47, 0.5, 48.02], [2.48, 8.95, 48.64], [3.46, 0.26, 46.6], [5.68, 8.86, 46.5], [0.15, 0.27, 44.56], [2.38, 8.88, 44.6], [3.46, 0.26, 42.64], [5.69, 8.86, 42.64], [0.14, 0.26, 40.7], [2.36, 8.86, 40.7], [3.46, 0.26, 38.76], [5.69, 8.86, 38.76], [0.14, 0.26, 36.82], [2.36, 8.86, 36.82], [3.44, 0.26, 34.94], [5.66, 8.84, 34.91], [0.08, 0.36, 33.04], [2.24, 8.75, 33.03], [3.85, 0.54, 31.96], [5.69, 9.13, 31.02]], "relaxed_positions_A": [[0.98, 4.7, 7.36], [5.63, 0.01, 7.37], [6.6, 7.0, 8.78], [3.2, 2.33, 8.53], [3.0, 4.68, 8.52], [3.62, 9.36, 8.54], [3.45, 7.0, 8.53], [0.02, 2.32, 8.79], [1.6, 9.25, 10.04], [1.73, 4.81, 10.4], [4.89, 0.12, 10.43], [5.02, 4.56, 10.1], [3.32, 7.05, 11.9], [0.2, 2.34, 11.92], [6.64, 4.68, 11.94], [0.02, 9.37, 11.93], [6.45, 7.03, 11.92], [3.34, 2.37, 11.93], [1.71, 9.22, 13.51], [1.71, 4.84, 13.51], [5.03, 0.16, 13.6], [5.03, 4.53, 13.6], [0.0, 7.03, 15.2], [3.11, 2.34, 15.21], [3.33, 4.69, 15.21], [3.33, 0.0, 15.21], [3.54, 7.03, 15.21], [6.65, 2.34, 15.23], [1.62, 9.22, 16.83], [1.62, 4.84, 16.83], [4.95, 0.16, 16.91], [4.95, 4.53, 16.91], [3.32, 7.03, 18.51], [0.22, 2.34, 18.52], [0.0, 4.69, 18.53], [0.0, 0.0, 18.53], [6.43, 7.03, 18.53], [3.33, 2.34, 18.54], [1.71, 9.22, 20.14], [1.71, 4.84, 20.14], [5.03, 0.16, 20.23], [5.03, 4.53, 20.23], [0.0, 7.03, 21.83], [3.11, 2.34, 21.84], [3.33, 4.69, 21.84], [3.33, 0.0, 21.84], [3.54, 7.03, 21.85], [6.65, 2.34, 21.86], [1.62, 9.22, 23.46], [1.62, 4.84, 23.46], [4.95, 0.16, 23.55], [4.95, 4.53, 23.55], [3.34, 7.04, 25.09], [0.17, 2.38, 25.21], [0.02, 4.71, 25.12], [6.64, 0.04, 25.15], [6.48, 7.06, 25.03], [3.36, 2.35, 25.18], [1.81, 9.24, 26.6], [1.75, 4.84, 26.88], [5.03, 0.05, 27.02], [5.07, 4.79, 26.83], [6.67, 7.15, 28.02], [3.32, 2.38, 28.34], [3.51, 4.76, 28.37], [3.09, 9.38, 28.42], [3.25, 7.06, 28.77], [0.08, 2.68, 28.52], [1.23, 0.35, 29.78], [4.72, 4.5, 30.25], [4.84, 3.42, 48.27], [0.21, 2.5, 48.89], [1.18, 3.18, 46.85], [3.41, 2.41, 46.75], [4.52, 3.19, 44.81], [0.1, 2.42, 44.85], [1.18, 3.18, 42.89], [3.41, 2.41, 42.89], [4.51, 3.18, 40.95], [0.08, 2.41, 40.95], [1.18, 3.18, 39.01], [3.41, 2.41, 39.01], [4.51, 3.18, 37.06], [0.08, 2.41, 37.06], [1.13, 3.19, 35.07], [3.35, 2.39, 35.15], [4.44, 3.22, 33.26], [0.04, 2.49, 33.04], [1.06, 3.28, 30.89], [3.26, 2.36, 31.26], [2.63, 6.54, 48.27], [4.64, 5.62, 48.89], [5.62, 6.31, 46.85], [1.19, 5.53, 46.75], [2.31, 6.32, 44.81], [4.54, 5.55, 44.85], [5.62, 6.3, 42.89], [1.19, 5.53, 42.89], [2.29, 6.3, 40.95], [4.52, 5.53, 40.95], [5.62, 6.3, 39.01], [1.19, 5.53, 39.01], [2.29, 6.3, 37.06], [4.52, 5.53, 37.06], [5.62, 6.26, 35.06], [1.21, 5.54, 35.13], [2.42, 6.2, 33.23], [4.65, 5.54, 33.04], [6.67, 6.87, 30.33], [1.7, 5.55, 31.12], [0.41, 0.3, 48.27], [2.42, 8.75, 48.89], [3.4, 0.06, 46.85], [5.62, 8.66, 46.75], [0.09, 0.07, 44.81], [2.32, 8.67, 44.85], [3.4, 0.05, 42.89], [5.63, 8.66, 42.89], [0.08, 0.05, 40.95], [2.3, 8.66, 40.95], [3.4, 0.05, 39.01], [5.63, 8.66, 39.01], [0.08, 0.05, 37.06], [2.3, 8.66, 37.06], [3.42, 0.05, 35.16], [5.63, 8.64, 35.14], [0.08, 0.14, 33.25], [2.28, 8.58, 33.22], [3.79, 0.24, 31.84], [5.76, 8.75, 31.27]], "largest_force_eV_per_A": 0.027}, "notes_on_the_results": {"warnings": ["Ca₃SiO's bare levels, and so the dipole, are those of its partly filled plane, and may be far from a real surface's. So may the line-up, where the crystals hardly bond.", "The joined cell has rearranged, moving an atom of Al in AlP by 1.5 Å, and another search could end elsewhere."]}, "run_times": ["structure search with the learned potential PET-MAD and D3 (130 atoms): 410 s on 16 vCPUs (AMD EPYC).", "r²SCAN+rVV10 potentials and edges of a bulk crystal in our DFT code, 2 runs (2 to 20 atoms): 6 to 12 s each on 16 vCPUs (AMD EPYC).", "HSE06 band edges of a bulk crystal in our DFT code (20 atoms): 9 s on 60 vCPUs (AMD EPYC).", "HSE06 band edges of a bulk crystal in our DFT code (2 atoms): 4 s on 16 vCPUs (AMD EPYC).", "r²SCAN+rVV10 relaxation of a slab in our DFT code, 4 runs (60 to 130 atoms): 30 to 881 s each on 16 vCPUs (AMD EPYC).", "r²SCAN+rVV10 single point of a slab in our DFT code, 4 runs (60 to 130 atoms): 19 to 126 s each on 16 vCPUs (AMD EPYC).", "r²SCAN+rVV10 relaxation of a slab in our DFT code, 3 runs (70 atoms): 255 to 271 s each on 16 vCPUs (AMD EPYC).", "r²SCAN+rVV10 single point of a slab in our DFT code, 3 runs (70 atoms): 93 to 126 s each on 16 vCPUs (AMD EPYC)."]}